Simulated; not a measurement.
{"series": "Ordered monolayers: R–PO(OH)₂ → RPO₃H* + ½ H₂; bare Ta(110); 4.35 molecules per nm²", "what_changes": "the tail", "about": "These values are gathered from the members' own records, and the series may have further members that aren't given here. A pair of members is compared in the methods that have both. The methods disagree on it if two put it in opposite orders, each by more than any stated margin, and it's otherwise too close to tell if one is within that margin. Signs are counted likewise. A percentage is null where the mean size is within the margin. Agreement between methods doesn't show that they're right.", "quantities": [{"quantity": "the energy of the equation, per molecule, in eV", "methods_and_checks": ["Plane-wave PAW DFT in VASP 6.6.1, at 0 K with no vibrations. rev-vdW-DF2 relaxed the structures, and r²SCAN+rVV10, optB88-vdW and BEEF-vdW are single points on those. These calculations missed our marks against measured monolayers, as their changes of work function are off by 69 to 87%, mostly too negative, and their energies are unchecked. A second, harder search of 55 random layers found a packing over 0.1 eV lower for 3 of them, by up to 0.3 eV (16%). It moved their changes of work function, which depend strongly on the packing, by about 0.14 eV (12%) on average, and by up to 1.6 eV."], "members": [{"member": "R = ethyl", "rev-vdW-DF2": -3.14, "r²SCAN+rVV10": -3.38, "optB88-vdW": -3.37, "BEEF-vdW": -2.79}, {"member": "R = butyl", "rev-vdW-DF2": -3.31, "r²SCAN+rVV10": -3.54, "optB88-vdW": -3.59, "BEEF-vdW": -2.94}, {"member": "R = pentafluorophenyl", "rev-vdW-DF2": -3.33, "r²SCAN+rVV10": -3.67, "optB88-vdW": -3.69, "BEEF-vdW": -2.88}, {"member": "R = phenyl", "note": "A ring has leant over, and binds the metal through its own carbons, so its values are unlike an upright layer's, which in BEEF-vdW is often the lower. A proton has passed between the cell's heads, which hold 0 and 2 acidic H, so the equation gives only their average form.", "rev-vdW-DF2": -3.61, "r²SCAN+rVV10": -4.08, "optB88-vdW": -3.64, "BEEF-vdW": -2.6}, {"member": "R = benzyl", "rev-vdW-DF2": -3.41, "r²SCAN+rVV10": -3.69, "optB88-vdW": -3.7, "BEEF-vdW": -2.82}, {"member": "R = octyl", "rev-vdW-DF2": -3.64, "r²SCAN+rVV10": -3.87, "optB88-vdW": -4.07, "BEEF-vdW": -3.25}, {"member": "R = 11-aminoundecyl", "rev-vdW-DF2": -3.97, "r²SCAN+rVV10": -4.2, "optB88-vdW": -4.52, "BEEF-vdW": -3.54}, {"member": "R = 11-hydroxyundecyl", "rev-vdW-DF2": -3.98, "r²SCAN+rVV10": -4.2, "optB88-vdW": -4.52, "BEEF-vdW": -3.53}, {"member": "R = undec-10-enyl", "rev-vdW-DF2": -3.85, "r²SCAN+rVV10": -4.09, "optB88-vdW": -4.37, "BEEF-vdW": -3.39}, {"member": "R = undecyl", "rev-vdW-DF2": -3.89, "r²SCAN+rVV10": -4.11, "optB88-vdW": -4.41, "BEEF-vdW": -3.48}, {"member": "R = 12,12,12-trifluorododecyl", "rev-vdW-DF2": -4.0, "r²SCAN+rVV10": -4.24, "optB88-vdW": -4.59, "BEEF-vdW": -3.57}, {"member": "R = biphenyl-4-yl", "rev-vdW-DF2": -3.54, "r²SCAN+rVV10": -3.79, "optB88-vdW": -3.94, "BEEF-vdW": -3.04}, {"member": "R = dodecyl", "rev-vdW-DF2": -3.96, "r²SCAN+rVV10": -4.19, "optB88-vdW": -4.53, "BEEF-vdW": -3.5}, {"member": "R = octadecyl", "rev-vdW-DF2": -4.47, "r²SCAN+rVV10": -4.68, "optB88-vdW": -5.25, "BEEF-vdW": -3.9}], "agreement": {"margin": 0.1, "all methods": {"on_each_member's_sign": {"agree": 14, "disagree": 0}, "on_each_pair's_order": {"agree": 63, "disagree": 7, "too_close_to_tell": 21}}, "r²SCAN+rVV10 against rev-vdW-DF2": {"on_each_member's_sign": {"agree": 14, "disagree": 0}, "on_each_pair's_order": {"agree": 71, "disagree": 0, "too_close_to_tell": 20}, "mean_difference": -0.259, "mean_absolute_difference_as_percent_of_the_mean_size": 7.0, "mean_absolute_difference_in_changes_between_members_as_percent_of_their_mean_size": 14.5}, "optB88-vdW against rev-vdW-DF2": {"on_each_member's_sign": {"agree": 14, "disagree": 0}, "on_each_pair's_order": {"agree": 72, "disagree": 0, "too_close_to_tell": 19}, "mean_difference": -0.435, "mean_absolute_difference_as_percent_of_the_mean_size": 11.7, "mean_absolute_difference_in_changes_between_members_as_percent_of_their_mean_size": 51.6}, "BEEF-vdW against rev-vdW-DF2": {"on_each_member's_sign": {"agree": 14, "disagree": 0}, "on_each_pair's_order": {"agree": 67, "disagree": 4, "too_close_to_tell": 20}, "mean_difference": 0.491, "mean_absolute_difference_as_percent_of_the_mean_size": 13.2, "mean_absolute_difference_in_changes_between_members_as_percent_of_their_mean_size": 35.7}}}, {"quantity": "the change of work function, in eV", "methods_and_checks": ["Plane-wave PAW DFT in VASP 6.6.1, at 0 K with no vibrations. rev-vdW-DF2 relaxed the structures, and r²SCAN+rVV10, optB88-vdW and BEEF-vdW are single points on those. These calculations missed our marks against measured monolayers, as their changes of work function are off by 69 to 87%, mostly too negative, and their energies are unchecked. A second, harder search of 55 random layers found a packing over 0.1 eV lower for 3 of them, by up to 0.3 eV (16%). It moved their changes of work function, which depend strongly on the packing, by about 0.14 eV (12%) on average, and by up to 1.6 eV."], "members": [{"member": "R = ethyl", "rev-vdW-DF2": -2.57, "r²SCAN+rVV10": -2.77, "optB88-vdW": -2.53, "BEEF-vdW": -2.48}, {"member": "R = butyl", "rev-vdW-DF2": -2.5, "r²SCAN+rVV10": -2.7, "optB88-vdW": -2.45, "BEEF-vdW": -2.43}, {"member": "R = pentafluorophenyl", "rev-vdW-DF2": -1.09, "r²SCAN+rVV10": -1.4, "optB88-vdW": -1.02, "BEEF-vdW": -0.97}, {"member": "R = phenyl", "note": "A ring has leant over, and binds the metal through its own carbons, so its values are unlike an upright layer's, which in BEEF-vdW is often the lower. A proton has passed between the cell's heads, which hold 0 and 2 acidic H, so the equation gives only their average form.", "rev-vdW-DF2": -1.2, "r²SCAN+rVV10": -1.37, "optB88-vdW": -1.15, "BEEF-vdW": -1.12}, {"member": "R = benzyl", "rev-vdW-DF2": -2.39, "r²SCAN+rVV10": -2.57, "optB88-vdW": -2.37, "BEEF-vdW": -2.33}, {"member": "R = octyl", "rev-vdW-DF2": -2.48, "r²SCAN+rVV10": -2.68, "optB88-vdW": -2.44, "BEEF-vdW": -2.4}, {"member": "R = 11-aminoundecyl", "rev-vdW-DF2": -2.02, "r²SCAN+rVV10": -2.23, "optB88-vdW": -1.98, "BEEF-vdW": -1.95}, {"member": "R = 11-hydroxyundecyl", "rev-vdW-DF2": -2.5, "r²SCAN+rVV10": -2.71, "optB88-vdW": -2.46, "BEEF-vdW": -2.41}, {"member": "R = undec-10-enyl", "rev-vdW-DF2": -2.22, "r²SCAN+rVV10": -2.41, "optB88-vdW": -2.19, "BEEF-vdW": -2.14}, {"member": "R = undecyl", "rev-vdW-DF2": -2.49, "r²SCAN+rVV10": -2.69, "optB88-vdW": -2.46, "BEEF-vdW": -2.41}, {"member": "R = 12,12,12-trifluorododecyl", "rev-vdW-DF2": -0.71, "r²SCAN+rVV10": -0.9, "optB88-vdW": -0.67, "BEEF-vdW": -0.62}, {"member": "R = biphenyl-4-yl", "rev-vdW-DF2": -2.51, "r²SCAN+rVV10": -2.74, "optB88-vdW": -2.46, "BEEF-vdW": -2.41}, {"member": "R = dodecyl", "rev-vdW-DF2": -2.46, "r²SCAN+rVV10": -2.66, "optB88-vdW": -2.43, "BEEF-vdW": -2.39}, {"member": "R = octadecyl", "rev-vdW-DF2": -2.46, "r²SCAN+rVV10": -2.67, "optB88-vdW": -2.43, "BEEF-vdW": -2.39}], "agreement": {"margin": 0.3, "all methods": {"on_each_member's_sign": {"agree": 14, "disagree": 0}, "on_each_pair's_order": {"agree": 45, "disagree": 0, "too_close_to_tell": 46}}, "r²SCAN+rVV10 against rev-vdW-DF2": {"on_each_member's_sign": {"agree": 14, "disagree": 0}, "on_each_pair's_order": {"agree": 45, "disagree": 0, "too_close_to_tell": 46}, "mean_difference": -0.207, "mean_absolute_difference_as_percent_of_the_mean_size": 9.8, "mean_absolute_difference_in_changes_between_members_as_percent_of_their_mean_size": 4.9}, "optB88-vdW against rev-vdW-DF2": {"on_each_member's_sign": {"agree": 14, "disagree": 0}, "on_each_pair's_order": {"agree": 45, "disagree": 0, "too_close_to_tell": 46}, "mean_difference": 0.04, "mean_absolute_difference_as_percent_of_the_mean_size": 1.9, "mean_absolute_difference_in_changes_between_members_as_percent_of_their_mean_size": 2.2}, "BEEF-vdW against rev-vdW-DF2": {"on_each_member's_sign": {"agree": 14, "disagree": 0}, "on_each_pair's_order": {"agree": 45, "disagree": 0, "too_close_to_tell": 46}, "mean_difference": 0.0821, "mean_absolute_difference_as_percent_of_the_mean_size": 3.9, "mean_absolute_difference_in_changes_between_members_as_percent_of_their_mean_size": 2.7}}}]}